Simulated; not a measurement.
{"formula": "Sr4HfN4", "space_group": "P-1", "property": "band gap", "method": {"name": "HSE06, without phonons or spin–orbit coupling, but for the values that name the coupling", "program": "dft", "known_error": "In our tests on 150 semiconductors to which it gave 1 to 4 eV, HSE06 missed the measured gap by 0.3 eV on average, and was up to about 1 eV too narrow in ionic ones."}, "notes": ["The change that spin–orbit coupling makes to the gap is from HSE06 made self-consistent with it.", "Coordinates of k are in the reciprocal axes of the conventional cell."], "structure": {"cell": {"a": 6.469, "b": 6.451, "c": 9.62, "alpha": 79.55, "beta": 71.67, "gamma": 67.51}, "sites": [["Sr", "2i", 0.0176, 0.2711, 0.43], ["Sr", "2i", 0.0856, 0.7627, 0.1751], ["Sr", "2i", 0.2651, 0.2544, 0.0215], ["Sr", "2i", 0.4566, 0.23, 0.6092], ["Hf", "2i", 0.349, 0.7152, 0.7581], ["N", "2i", 0.1425, 0.5173, 0.8051], ["N", "2i", 0.2052, 0.969, 0.6146], ["N", "2i", 0.324, 0.4815, 0.3658], ["N", "2i", 0.3346, 0.8781, 0.9298]], "relaxed_in": "r²SCAN", "starting_structure": "a guess, made by putting other elements into a known structure and scaling its cell"}, "values": {"band_gap_eV": 1.75, "gap_type": "indirect", "valence_top_at": "zone-boundary point k = (0.5, 0.5, 0)", "conduction_bottom_at": "Γ", "least_direct_gap_eV": 1.88, "least_direct_gap_at": "Γ", "band_gap_with_spin_orbit_eV": 1.75, "least_direct_gap_with_spin_orbit_eV": 1.88}, "ground_state": {"method": "r²SCAN", "program": "dft", "energy_above_hull_meV_per_atom": 0, "band_gap_eV": 1.25, "band_gap_with_spin_orbit_eV": 1.25, "magnetic_order": "none"}, "run_times": {"this_property": ["HSE06 single point with band energies (18 atoms, 60 k-points, bands at 6 k-points): 36 s on 32 vCPUs (AMD EPYC).", "HSE06 single point with band energies (18 atoms, 12 k-points, bands at 1 k-point): 17 s on 16 vCPUs (AMD EPYC).", "HSE06+SOC single point with band energies (18 atoms, 12 k-points, bands at 1 k-point): 72 s on 32 vCPUs (AMD EPYC).", "Together these used 62 vCPU-minutes."]}}